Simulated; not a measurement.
{"property": "nucleation of a metal on a surface: a small cluster, flat against heaped", "metal": "Ag", "atoms": 2, "substrate": "α-cristobalite SiO₂(101) with 4.9 single silanols per nm²", "series": ["Ag clusters on α-cristobalite SiO₂(101) with 4.9 single silanols per nm², by the number of atoms", "Clusters of 2 atoms on α-cristobalite SiO₂(101) with 4.9 single silanols per nm², by the metal", "Clusters of 2 Ag atoms, by the substrate"], "slab": "The slab was cut from the bulk crystal, with two sheets of tetrahedra. Its lowest layers are held at the bulk's places, and their cut bonds are capped with H. Its top was annealed with the learned potential PET-MAD-S 1.6, and r²SCAN+rVV10 then chose among several forms. Its cell has 112 atoms.", "method": "Plane-wave PAW DFT, with a dipole correction, a 2×2 k-mesh and 0.03 eV of Gaussian smearing, from which the energies are extrapolated to none. r²SCAN+rVV10 (cutoff 570 eV) chose the structures. PBEsol (510 eV) and rev-vdW-DF2 (510 eV) relaxed those again wherever they give a value, with no wider search. All are on r²SCAN+rVV10's lattice. HSE06+D3(BJ) (510 eV) gives single points on r²SCAN+rVV10's structures. In the DFT code each final energy had a search for lower electronic states with collinear spins, which doesn't try every magnetic order. There is no spin–orbit, zero-point or thermal term, and no vibrations were calculated. The free atom is in each method's lowest state, which needn't be the real atom's.", "search": "The learned potentials PET-MAD-S v1.6.0 and PET-OMat-S v1.0.0 (with D3) and a third one relaxed 350 random, grown and altered starts, and any that split or came within 4.3 Å of its periodic image was dropped. r²SCAN+rVV10 at 450 eV on a 1×1 k-mesh shifted off Γ began to relax 16 of their low structures, and went on with 6, of which 4 had the full settings. A potential also chose some of the relaxations' steps, but every structure here ends on DFT's own forces (at most 0.06 eV/Å, or 0.08 in the other relaxed methods).", "definitions": "A cluster is heaped if an atom sits on top of others, or stands over 1.2 Å above one and clearly further from the slab, so an upright one counts. Any other is called flat, and can be tilted, puckered or even three-dimensional. Either may be a saddle. One under which a bond of the slab has parted counts apart, as reacted. Reactions, alloying and defects weren't searched for. But for their difference, the energies are of the lower of flat and heaped, and a positive binding is a gain.", "known_errors": "This method missed our own marks against measurements. In r²SCAN+rVV10, dimers' binding on metals had a median error of 47% (0.09 eV; always guessing the measured median gives 34%), too strong in 6 of 14, with the right sign in 10 of 11 changes over 0.1 eV. Lone atoms' binding, nearly all on metals, had a median error of 26% (0.53 eV; always guessing the measured median gives 15%), too strong in 21 of 26, with the right sign in 48 of 62 changes over 0.1 eV. Whether the flat cluster of six is the lower gave the observed wetting in 50 of 59 pairs, and wrongly said 'wets' in 9 and 'does not wet' in 0, while guessing that metals alone are wetted gets 50. No nitride, silica or passivated face was among these. A search of twice the effort from another seed, on 25 random pairs of this sort, ended over 0.1 eV lower for 8 of 129 structures and as much higher for 1 (by at most 1.2 eV, or 11% of that one's binding against free atoms). It found 6 forms that the first hadn't, and missed 3. With a denser mesh (and a metal one layer thicker) or a wider sheet, the binding per atom of 12 clusters of four against free atoms moved by at most 0.09 eV (2%). Heaped less flat moved by at most 0.11 eV (10% of its mean size), but for one case whose new search missed the lowest heap, by 2.0 eV.", "note": "Its flat form's atoms differ in height by 1.7 Å, so that form isn't a level layer.", "energies_eV": {"heaped less flat, for the whole cluster (positive if flat is lower)": {"r²SCAN+rVV10": -0.01, "PBEsol": 0.0, "rev-vdW-DF2": -0.02, "HSE06+D3(BJ)": -0.02}, "binding per atom, against lone adatoms": {"r²SCAN+rVV10": 0.95, "PBEsol": 1.13, "rev-vdW-DF2": 1.02, "HSE06+D3(BJ)": 0.92}, "binding of the last atom, against a lone adatom": {"r²SCAN+rVV10": 1.9, "PBEsol": 2.26, "rev-vdW-DF2": 2.03, "HSE06+D3(BJ)": 1.85}, "energy per atom over the bulk metal": {"r²SCAN+rVV10": 1.81, "PBEsol": 1.73, "rev-vdW-DF2": 1.53}, "binding per atom, against free atoms": {"r²SCAN+rVV10": 1.36, "PBEsol": 1.36, "rev-vdW-DF2": 1.24, "HSE06+D3(BJ)": 1.22}}, "agreement_on_the_sign": {"heaped less flat, for the whole cluster (positive if flat is lower)": "too close to tell, as a value is within 0.05 eV of zero", "binding per atom, against lone adatoms": "all 4 methods agree"}, "structures_in_r²SCAN+rVV10": {"surface_cell_ang": [[12.86, 0.0], [-2.05, 12.69]], "flat": {"shape": "a line", "raised_atoms": 0, "distances_between_neighbours_ang": [2.54], "each_atom's_nearest_in_the_slab_ang": ["H 2.37", "O 2.35, H 2.62"], "heights_over_the_clean_slab's_highest_atom_but_H_ang": [2.53, 0.88], "largest_move_of_a_slab_atom_but_H_ang": 0.27, "bader_charge_e": 0.07, "atoms'_Hirshfeld_moments_muB": [0.0, 0.0], "moment_of_the_cell_muB": 0.0, "highest_filled_and_lowest_empty_level_on_the_mesh_from_the_vacuum_eV": [-5.03, -2.12], "binding_within_the_cluster_lifted_off_and_frozen_eV": 1.78, "binding_of_that_frozen_cluster_to_the_slab_eV": 0.94, "distance_to_its_periodic_image_ang": 11.1, "atoms_from_its_middle_ang": ["Ag -0.92 0.28 0.83", "Ag 0.92 -0.28 -0.83"], "nearest_slab_atoms_ang": ["O 2.57 -1.51 -1.98", "H -1.08 1.35 -1.28", "O 2.31 1.93 -1.67", "H 3.49 -1.36 -1.70", "H 2.10 2.42 -0.88", "O -0.57 -0.31 -3.52", "O -1.30 1.87 -2.09"]}, "heaped": {"shape": "a line", "raised_atoms": 1, "distances_between_neighbours_ang": [2.53], "each_atom's_nearest_in_the_slab_ang": ["O 2.30, H 2.58", "H 2.37"], "heights_over_the_clean_slab's_highest_atom_but_H_ang": [0.97, 2.62], "largest_move_of_a_slab_atom_but_H_ang": 0.36, "bader_charge_e": 0.08, "atoms'_Hirshfeld_moments_muB": [0.0, 0.0], "moment_of_the_cell_muB": 0.0, "highest_filled_and_lowest_empty_level_on_the_mesh_from_the_vacuum_eV": [-5.34, -2.35], "binding_within_the_cluster_lifted_off_and_frozen_eV": 1.78, "binding_of_that_frozen_cluster_to_the_slab_eV": 0.95, "distance_to_its_periodic_image_ang": 11.4, "atoms_from_its_middle_ang": ["Ag 0.82 -0.50 -0.83", "Ag -0.82 0.50 0.83"], "nearest_slab_atoms_ang": ["O 2.49 -1.50 -2.05", "H -1.15 1.34 -1.37", "H 1.39 1.98 -1.28", "H 3.40 -1.31 -1.77", "O 2.26 2.17 -1.66", "O -0.63 -0.24 -3.64", "O -1.32 1.89 -2.16"]}}, "states_in_HSE06+D3(BJ)": {"flat": {"moment_of_the_cell_muB": 0.0, "highest_filled_and_lowest_empty_level_on_the_mesh_from_the_vacuum_eV": [-5.16, -1.88]}, "heaped": {"moment_of_the_cell_muB": 0.0, "highest_filled_and_lowest_empty_level_on_the_mesh_from_the_vacuum_eV": [-5.47, -2.1]}, "clean slab": {"band_edges_from_the_vacuum_on_a_2x2_mesh_through_Gamma_eV": [-9.17, -1.4]}, "D3's_part_of_heaped_less_flat_which_can_jump_with_coordination_eV": 0.02}, "lone_adatom": {"binding_against_the_free_atom_eV": {"r²SCAN+rVV10": 0.41, "PBEsol": 0.23, "rev-vdW-DF2": 0.22, "HSE06+D3(BJ)": 0.3}, "in_r²SCAN+rVV10": {"each_atom's_nearest_in_the_slab_ang": ["H 2.38, O 2.51, O 2.82"], "heights_over_the_clean_slab's_highest_atom_but_H_ang": [0.95], "largest_move_of_a_slab_atom_but_H_ang": 0.29, "bader_charge_e": 0.07, "atoms'_Hirshfeld_moments_muB": [0.7], "moment_of_the_cell_muB": 1.0, "highest_filled_and_lowest_empty_level_on_the_mesh_from_the_vacuum_eV": [-4.23, -2.97]}}, "free_atom's_unpaired_electrons": {"r²SCAN+rVV10": 1.0, "PBEsol": 1.0, "rev-vdW-DF2": 1.0, "HSE06+D3(BJ)": 1.0}, "bulk_metal_cohesive_energy_eV": {"r²SCAN+rVV10": 3.17, "PBEsol": 3.09, "rev-vdW-DF2": 2.77}, "clean_slab_in_r²SCAN+rVV10": {"band_edges_from_the_vacuum_on_a_2x2_mesh_through_Gamma_eV": [-8.31, -1.59]}, "run_times": ["relaxations with a learned potential, and not DFT, 6 runs (113 to 114 atoms): 1 to 22 s each on one shared H100.", "search for a cluster's structures on the learned potential PET-MAD-S v1.6.0, 2 runs (113 to 114 atoms): 690 to 705 s each on 8 vCPUs (AMD EPYC).", "search for a cluster's structures on the learned potential PET-OMat-S v1.0.0, 2 runs (113 to 114 atoms): 631 to 1,511 s each on 8 vCPUs (AMD EPYC, Intel Xeon).", "r²SCAN+rVV10 points of a first look at a cluster, in the DFT code, 12 runs (113 to 114 atoms): 73 to 422 s each on 8 vCPUs (AMD EPYC, AMD EPYC 9755, Intel Xeon).", "r²SCAN+rVV10 points of a first look at a cluster (first steps chosen on PET-MAD-S v1.6.0, corrected to them), in the DFT code, 7 runs (113 to 114 atoms): 103 to 251 s each on 8 vCPUs (AMD EPYC, Intel Xeon).", "r²SCAN+rVV10 points of a first look at a cluster (first steps chosen on PET-OMat-S v1.0.0, corrected to them), in the DFT code, 5 runs (113 to 114 atoms): 86 to 262 s each on 8 vCPUs (AMD EPYC, Intel Xeon).", "r²SCAN+rVV10 points that relax a cluster (first steps chosen on PET-MAD-S v1.6.0, corrected to them), in the DFT code, 4 runs (114 atoms): 34 to 111 s each on 8 vCPUs (AMD EPYC, AMD EPYC 9755, Intel Xeon).", "r²SCAN+rVV10 points that relax a cluster, in the DFT code, 6 runs (113 to 114 atoms): 82 to 235 s each on 8 vCPUs (AMD EPYC, Intel Xeon).", "r²SCAN+rVV10 points that relax a cluster, with the search for lower states (first steps chosen on PET-MAD-S v1.6.0, corrected to them), in the DFT code, 3 runs (114 atoms): 221 to 399 s each on 16 vCPUs (AMD EPYC, Intel Xeon).", "r²SCAN+rVV10 points that relax a cluster, with the search for lower states, in the DFT code, 3 runs (113 to 114 atoms): 203 to 601 s each on 16 vCPUs (AMD EPYC, Intel Xeon).", "PBEsol points that relax a cluster, with the search for lower states (first steps chosen on PET-MAD-S v1.6.0, corrected to them), in the DFT code (114 atoms): 451 s on 16 vCPUs (Intel Xeon).", "rev-vdW-DF2 points that relax a cluster, with the search for lower states (first steps chosen on PET-MAD-S v1.6.0, corrected to them), in the DFT code (114 atoms): 166 s on 16 vCPUs (Intel Xeon).", "HSE06+D3(BJ) single point of a cluster on its slab, with the search for lower states, in the DFT code, 3 runs (113 to 114 atoms): 782 to 1,490 s each on 32 vCPUs (AMD EPYC 9755, Intel Xeon).", "r²SCAN+rVV10 single points of a cluster lifted off its slab, with the search for lower states, in the DFT code, 2 runs (2 atoms): 51 to 60 s each on 8 vCPUs (AMD EPYC, AMD EPYC 9755).", "PBEsol points that relax a cluster, with the search for lower states, in the DFT code, 2 runs (113 to 114 atoms): 140 to 453 s each on 16 vCPUs (AMD EPYC, Intel Xeon).", "rev-vdW-DF2 points that relax a cluster, with the search for lower states, in the DFT code, 2 runs (113 to 114 atoms): 159 to 168 s each on 16 vCPUs (AMD EPYC).", "r²SCAN+rVV10 relaxation of a clean slab (112 atoms): 195 s on 16 vCPUs (AMD EPYC).", "test of whether clusters break a slab's bonds, on the learned potential PET-MAD-S v1.6.0 (116 atoms): 471 s on 4 vCPUs (AMD EPYC).", "test of whether clusters break a slab's bonds, on the learned potential PET-OMat-S v1.0.0 (116 atoms): 501 s on 4 vCPUs (AMD EPYC).", "drawing of a cluster's random starts, 14 runs (113 to 118 atoms): 2 to 3 s each on 4 vCPUs (AMD EPYC).", "PBEsol relaxation of a clean slab, 2 runs (112 atoms): 44 to 84 s each on 16 vCPUs (AMD EPYC).", "rev-vdW-DF2 relaxation of a clean slab, 2 runs (112 atoms): 49 to 113 s each on 16 vCPUs (AMD EPYC).", "r²SCAN+rVV10 single point of a clean slab, with the search for lower states, in the DFT code (112 atoms): 94 s on 16 vCPUs (AMD EPYC).", "r²SCAN+rVV10 states of a free atom in the DFT code (1 atoms): 38 s on 8 vCPUs (AMD EPYC).", "r²SCAN+rVV10 relaxation of a bulk metal in the DFT code (1 atoms): 9 s on 8 vCPUs (AMD EPYC).", "r²SCAN+rVV10 single point of a clean slab, for its band edges, in the DFT code (112 atoms): 8 s on one H200.", "PBEsol single point of a clean slab, with the search for lower states, in the DFT code (112 atoms): 57 s on 16 vCPUs (AMD EPYC).", "PBEsol states of a free atom in the DFT code (1 atoms): 12 s on 8 vCPUs (AMD EPYC).", "PBEsol relaxation of a bulk metal in the DFT code (1 atoms): 8 s on 8 vCPUs (AMD EPYC).", "rev-vdW-DF2 single point of a clean slab, with the search for lower states, in the DFT code (112 atoms): 94 s on 16 vCPUs (AMD EPYC).", "rev-vdW-DF2 states of a free atom in the DFT code (1 atoms): 23 s on 8 vCPUs (AMD EPYC).", "rev-vdW-DF2 relaxation of a bulk metal in the DFT code (1 atoms): 9 s on 8 vCPUs (AMD EPYC).", "HSE06+D3(BJ) single point of a clean slab, with the search for lower states, in the DFT code (112 atoms): 38 s on one H200.", "HSE06+D3(BJ) states of a free atom in the DFT code (1 atoms): 24 s on 8 vCPUs (AMD EPYC).", "HSE06+D3(BJ) single point of a clean slab, for its band edges, in the DFT code (112 atoms): 12 s on one H200."]}